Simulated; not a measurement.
{"property": "how strain changes a point defect's energies", "host": "4H-SiC", "formula": "SiC", "defect": "an interstitial H paired with an interstitial O", "symbol": "H_i–O_i", "method": "Plane-wave PAW DFT, in a supercell of 160 sites with one k-point away from Γ, Gaussian smearing of 0.01 eV and no symmetry, at 0 K and without vibrations, dispersion or spin–orbit coupling. Each charge starts from its own lowest site, structure and spin, which a search of many sites, rebonded shapes and random moves had found in r²SCAN and HSE06, without strain and with an older build. HSE06 relaxed the atoms to 0.005 eV/Å without strain, and to 0.01 at each strain of the series. DD-r²SCAN and r²SCAN each moved the atoms again, without strain. Each method has its own lattice and elastic constants, and its cutoff's middle is 510 eV in HSE06, 570 eV in DD-r²SCAN and 570 eV in r²SCAN. DD-r²SCAN is a dielectric-dependent global hybrid on r²SCAN, whose 15.1% of exact exchange is the inverse of r²SCAN's optical permittivity. G₀W₀ gives only the slope of the host's gap, on r²SCAN's orbitals and lattice and among 6×6×2 k-points. Each relaxed cell was searched for lower electronic states. A strained one starts from the unstrained structure and magnetic order, so another form may come lower under strain. Dipoles come from the stress less the perfect supercell's, averaged over the defect's own symmetry. Charged formation energies have Kumagai and Oba's correction, with r²SCAN's static permittivity and its slope in the strain. Their dipoles take the band edge's own slope, in place of the program's estimated offset.", "known_error": "Against measurements, and as a share of their mean size, HSE06 missed the volumes of 12 dopants in Si, Ge, GaAs and diamond by 20% on average, the pressure shifts of 16 levels in Si, Ge, GaAs and InP by 19%, and the traceless dipoles of 6 defects in Si and diamond by 26%, with every clear sign right. Most of those levels' shifts are largely the band's own. No other host was checked, and so no oxide or nitride.", "definitions": "Strain and stress are positive in tension. The conventional cell's a lies along x and its b in the plane of x and y, and tensors are listed as xx, yy, zz, yz, xz and xy. The elastic dipole is minus the formation energy's slope in the strain, with the atoms' chemical potentials fixed. The relaxation volume is that energy's slope in the pressure, where 1 Å³ is 6.24 meV/GPa. It's the crystal's change of volume at a fixed number of sites. An atom's listed neighbours are only its nearest, and may leave out bonds that are over about a tenth longer. A charged defect's values depend on where its electrons go, and have the Fermi level tied to the valence band's top unless they name the conduction band. Where a strain splits either edge, dipoles and slopes take its mean, while the series takes the highest valence state and the lowest conduction one. Under biaxial strain the crystal is a film on the named plane with a free face, and under uniaxial stress a bar along the named direction with free sides, both by linear elasticity. Slopes are for the printed orientation under each equivalent plane or direction. The series takes at each sign the one that lowers the energy most, as if the defect could turn. Each charge is oriented and turned by itself, so the difference of two charges' printed slopes needn't be a level's. The values hold only for the printed form and its copies under the host's symmetry. Any form on an unlike site or along an unlike bond (basal instead of along c, or the reverse) wasn't strained, though it can lie close in energy and have slopes of the other sign.", "notes": ["At a biaxial strain of -2% in HSE06, the charge -1 may have changed its form, as an atom moved 0.34 Å."], "host_crystal": {"space_group": "P6_3mc", "a_b_c_Å": {"HSE06": [3.073, 3.073, 10.056], "DD-r²SCAN": [3.069, 3.069, 10.048], "r²SCAN": [3.078, 3.078, 10.077]}, "volume_per_atom_Å3": {"HSE06": 10.28, "DD-r²SCAN": 10.25, "r²SCAN": 10.33}, "bulk_modulus_GPa": {"HSE06": 232, "DD-r²SCAN": 235, "r²SCAN": 227}, "elastic_constants_in_HSE06_GPa": {"C11": 528, "C12": 115, "C13": 57, "C33": 577, "C44": 171, "C66": 207}, "band_gap_eV": {"HSE06": 3.15, "DD-r²SCAN": 3.51, "r²SCAN": 2.61}, "gap_under_pressure_meV_per_GPa": {"HSE06": 2.3, "DD-r²SCAN": 3.0, "r²SCAN": 2.3, "G₀W₀": 4.4}, "dipole_to_add_per_unit_charge_for_the_conduction_band_in_HSE06_eV": [-2.6, -2.6, 6.8, 0.0, 0.0, 0.0]}, "states": [{"charge": 1, "net_spin_μB": 0, "structure_in_HSE06": {"point_group_within_0.1_Å": "m", "in_words": "One O has 1 C at 1.40 Å and 2 Si at 1.74 to 1.75 Å, and lies 0.80 Å from a site of C, which in the perfect crystal has 4 neighbours at a mean 1.88 Å. One H lies between the sites, with 1 C at 1.09 Å. One C has 1 H at 1.09 Å, 1 O at 1.40 Å and 2 Si at 1.83 to 1.84 Å, and lies 0.64 Å from a site of C, which in the perfect crystal has 4 neighbours at a mean 1.88 Å.", "nearest_atoms_Å": ["C 0.17 0.10 0.48", "O -0.93 -0.54 -0.12", "H 0.76 0.44 -0.36", "Si -2.13 -1.23 0.94", "Si -0.50 -0.29 -1.79", "Si 1.39 -1.13 1.11", "Si -0.29 1.76 1.10"]}, "Bader_charges_and_volumes_in_HSE06": "O -1.55 e and 10.0 Å³; H -0.05 e and 2.8 Å³; C -0.87 e and 9.7 Å³; the perfect host's C -2.86 e and 16.3 Å³; the perfect host's Si +2.86 e and 4.3 Å³", "elastic_dipole_eV": {"HSE06": [22.6, 15.5, 10.7, 5.2, 9.0, 6.2], "DD-r²SCAN": [23.1, 15.7, 10.9, 5.4, 9.3, 6.4], "r²SCAN": [23.0, 15.6, 10.8, 5.2, 9.0, 6.4]}, "relaxation_volume_Å3": {"HSE06": 11.2, "DD-r²SCAN": 11.3, "r²SCAN": 11.6}, "relaxation_volume_with_the_Fermi_level_at_the_conduction_band_Å3": {"HSE06": 11.6, "DD-r²SCAN": 11.7, "r²SCAN": 12.0}, "slopes_of_the_formation_energy": {"meV_per_%_of_biaxial_strain": {"(0 0 1)": {"HSE06": -360, "DD-r²SCAN": -368, "r²SCAN": -366}}, "meV_per_%_of_strain_under_uniaxial_stress": {"[1 0 0], [1 1 0]": {"HSE06": -186, "DD-r²SCAN": -191, "r²SCAN": -191}, "[0 1 0]": {"HSE06": -56, "DD-r²SCAN": -57, "r²SCAN": -58}}}}, {"charge": -1, "net_spin_μB": 0, "structure_in_HSE06": {"point_group_within_0.1_Å": "m", "in_words": "One H lies between the sites, with 1 Si at 1.51 Å. One O lies between the sites, with 1 C at 1.40 Å and 1 Si at 1.63 Å. The host's other largest moves are Si by 0.56 Å and C by 0.41 Å.", "nearest_atoms_Å": ["H -1.33 -0.76 0.27", "O 1.33 0.76 -0.27", "C 2.22 1.29 -1.20", "Si -0.09 -0.04 -0.22"]}, "Bader_charges_and_volumes_in_HSE06": "H -0.78 e and 4.3 Å³; O -1.47 e and 9.9 Å³", "elastic_dipole_eV": {"HSE06": [23.9, 14.2, 16.4, -3.5, -6.1, 8.4], "DD-r²SCAN": [24.3, 14.2, 17.0, -3.7, -6.4, 8.8], "r²SCAN": [23.8, 13.8, 16.6, -3.6, -6.2, 8.6]}, "relaxation_volume_Å3": {"HSE06": 12.5, "DD-r²SCAN": 12.6, "r²SCAN": 12.7}, "relaxation_volume_with_the_Fermi_level_at_the_conduction_band_Å3": {"HSE06": 12.1, "DD-r²SCAN": 12.1, "r²SCAN": 12.4}, "slopes_of_the_formation_energy": {"meV_per_%_of_biaxial_strain": {"(0 0 1)": {"HSE06": -348, "DD-r²SCAN": -353, "r²SCAN": -346}}, "meV_per_%_of_strain_under_uniaxial_stress": {"[1 0 0], [1 1 0]": {"HSE06": -197, "DD-r²SCAN": -202, "r²SCAN": -198}, "[0 1 0]": {"HSE06": -20, "DD-r²SCAN": -19, "r²SCAN": -19}}}}], "levels": [{"transition": "(+1/-1)", "above_the_valence_band_eV": {"HSE06": 2.42, "DD-r²SCAN": 2.55, "r²SCAN": 1.98}, "growth_of_its_distance_from_the_valence_band_meV_per_GPa": {"HSE06": 4, "DD-r²SCAN": 4, "r²SCAN": 4}, "growth_of_its_distance_from_the_conduction_band_meV_per_GPa": {"HSE06": -2, "DD-r²SCAN": -1, "r²SCAN": -1}}], "agreement_of_the_methods": "Each of the defect's volumes and slopes has 3 methods. Of the 11 that aren't close to zero, they agree on every sign, and their range is a median 3% of the largest size. They agree on the order of the charges' volumes.", "series_in_HSE06": {"hydrostatic_pressure": {"volume_change_%": [-1.5, 0.0, 1.5], "pressure_GPa": [3.6, 0.0, -3.38], "band_gap_eV": [3.153, 3.146, 3.138], "charge_+1": {"change_in_formation_energy_meV": [248, 0, -239], "the_same_at_the_conduction_band_meV": [255, 0, -247], "mean_distance_from_O_to_its_1_nearest_C_Å": [1.4, 1.404, 1.408], "mean_distance_from_H_to_its_1_nearest_C_Å": [1.088, 1.089, 1.09]}, "charge_-1": {"change_in_formation_energy_meV": [275, 0, -268], "mean_distance_from_H_to_its_1_nearest_Si_Å": [1.51, 1.514, 1.518], "mean_distance_from_O_to_its_1_nearest_C_Å": [1.393, 1.395, 1.397]}, "(+1/-1)_above_the_valence_band_eV": [2.433, 2.419, 2.405]}, "biaxial_strain_on_(0 0 1)": {"strain_%": [-2.0, -1.0, 0.0, 1.0, 2.0], "stress_GPa": [-13.7, -6.58, 0.0, 6.06, 11.62], "volume_change_per_unit_strain": 1.8, "band_gap_eV": [2.986, 3.073, 3.146, 3.145, 3.042], "rise_of_the_valence_top_beyond_its_mean_slope_meV": [13, 3, 0, 64, 161], "charge_+1": {"change_in_formation_energy_meV": [757, 369, 0, -290, -534], "the_same_at_the_conduction_band_meV": [597, 296, 0, -291, -638], "mean_distance_from_O_to_its_1_nearest_C_Å": [1.392, 1.398, 1.404, 1.41, 1.415], "mean_distance_from_H_to_its_1_nearest_C_Å": [1.085, 1.087, 1.089, 1.09, 1.091]}, "charge_-1": {"change_in_formation_energy_meV": [671, 346, 0, -409, -846], "mean_distance_from_H_to_its_1_nearest_Si_Å": [1.502, 1.507, 1.514, 1.521, 1.527], "mean_distance_from_O_to_its_1_nearest_C_Å": [1.402, 1.395, 1.395, 1.396, 1.397]}, "(+1/-1)_above_the_valence_band_eV": [2.376, 2.407, 2.419, 2.36, 2.263]}, "uniaxial_stress_along_[1 0 0]_unless_another_is_named": {"strain_%": [-1.0, 0.0, 1.0], "stress_GPa": [-5.12, 0.0, 4.87], "volume_change_per_unit_strain": 0.71, "band_gap_eV": [3.04, 3.146, 3.069], "rise_of_the_valence_top_beyond_its_mean_slope_meV": [55, 0, 50], "charge_+1": {"direction": ["[0 1 0]", null, "[1 0 0]"], "change_in_formation_energy_meV": [110, 0, -134], "the_same_at_the_conduction_band_meV": [3, 0, -211], "mean_distance_from_O_to_its_1_nearest_C_Å": [1.402, 1.404, 1.407], "mean_distance_from_H_to_its_1_nearest_C_Å": [1.088, 1.089, 1.089]}, "charge_-1": {"direction": ["[0 1 0]", null, "[1 0 0]"], "change_in_formation_energy_meV": [-37, 0, -245], "mean_distance_from_H_to_its_1_nearest_Si_Å": [1.516, 1.514, 1.519], "mean_distance_from_O_to_its_1_nearest_C_Å": [1.395, 1.395, 1.396]}, "(+1/-1)_above_the_valence_band_eV": [2.346, 2.419, 2.364]}}, "run_times": ["HSE06 relaxation and search for lower states of the perfect supercell, in the DFT code (160 atoms): 21 s on one H100.", "HSE06 relaxation and search for lower states, in the DFT code, 2 runs (162 atoms): 24 to 27 s each on one H200.", "HSE06 relaxations and searches for lower states under strain of the perfect supercell, in the DFT code, 4 runs (160 atoms): 33 to 60 s each on one H200.", "HSE06 relaxations and searches for lower states under strain, in the DFT code (162 atoms): 137 s on one H100.", "HSE06 relaxations and searches for lower states under strain, in the DFT code (162 atoms): 175 s on one H200.", "DD-r²SCAN relaxation and search for lower states of the perfect supercell, in the DFT code (160 atoms): 26 s on one H100.", "DD-r²SCAN relaxation and search for lower states, in the DFT code, 2 runs (162 atoms): 29 to 32 s each on one H200.", "r²SCAN relaxation and search for lower states of the perfect supercell, in the DFT code (160 atoms): 89 s on 8 vCPUs (AMD EPYC).", "r²SCAN relaxation and search for lower states, in the DFT code, 2 runs (162 atoms): 59 to 63 s each on 8 vCPUs (AMD EPYC)."]}